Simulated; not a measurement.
{"material": "I4/mmm K₂HgO₂(001) on R-3m CaCN₂(01-12)", "family": "junctions of semiconductors and insulators", "design": {"substrate": "CaCN2", "film": "K2HgO2", "fit": 1}, "method": "One abrupt interface between two stoichiometric slabs in vacuum, at 0 K, with the film strained to the substrate. Indices are on the axes of each space group's standard setting. Each crystal was relaxed beforehand in r²SCAN+rVV10 in VASP. The learned potential PET-MAD ranked its faces and endings, and with D3 chose the arrangement, and but for magnetic metals and some other magnets set the film's thinning and inner displacements and each slab's far face, which DFT holds as they are. r²SCAN+rVV10 in our DFT code (PAW, 480 eV, dipole correction) relaxed up to 6 Å on each side of the interface, and the same atoms of each slab alone, for up to three pairs of endings. The values are those of the pair with the highest work of separation less the cost of its two cuts, which is the potential's less what the bare slabs gain in DFT. Band edges are those of the unstrained bulk crystals in HSE06, plus any spin–orbit shift from r²SCAN in VASP, lined up by the atoms' potentials in each slab's middle, and followed to the interface along any field there.", "check_against_measurements": {"summary": "The valence offsets were compared with published measurements on 103 pairs, whatever face was measured, and the conduction offsets on 40, many of them derived from measured gaps. They were 0.91 and 0.93 eV off (root mean square). Half of the valence offsets were within 0.38 eV, but 19 missed by over 1 eV, and the worst by 3.9 eV. Sorted afterwards, those with a face that is said to be made neutral by a partly filled plane, or with a warning of a field, did no better than predicting no change, and those with a gap of over 6 eV were about 1.2 eV off. The work and the dipole are unchecked. About a fifth of the library was added after this comparison: most of its magnets, ordered alloys and semimetals, every crystal of over 24 atoms, and those with Pr, Nd or a noble gas.", "properties": {"valence offset": {"bar": "missed, with a mean error in a change of 0.92 eV, against a bar of 0.35 and 1.76 for predicting no change", "least_change_taken_as_resolved": "0.95 eV"}, "conduction offset": {"bar": "missed, with a mean error in a change of 0.70 eV, against a bar of 0.35 and 1.42 for predicting no change", "least_change_taken_as_resolved": "0.95 eV"}}}, "known_limit": "Our DFT code often warns that a k-mesh, which is shifted off Γ, lacks the crystal's symmetry. For 107 bulk crystals with that warning, the HSE06 gaps were within 0.1 eV of VASP's. Its effect on the slabs is untested.", "warnings": ["Nothing tests how far the two crystals would react in time, or whether this interface could be grown. Other faces, endings or oxygen contents can give very different values."], "substrate": {"formula": "CaCN2", "space_group": "R-3m", "lattice_lengths_A": [3.667, 3.667, 14.834], "face": "(01-12)", "cells_in_the_ending": 1, "outer_planes_before_relaxing": "N, CaC at 0.5 Å, N at 1.0 Å, N at 2.9 Å", "on_the_relaxed_bare_face": "each element's outermost atom lies at a depth of 0.0 Å for N, 0.4 Å for C and 0.4 Å for Ca", "hse06_gap_eV": 4.85, "r2scan_rvv10_gap_without_spin_orbit_coupling_eV": 3.92, "spin_orbit_coupling_included": false, "bare_ionisation_energy_eV": 5.4, "bare_electron_affinity_eV": 0.55}, "film": {"formula": "K2HgO2", "space_group": "I4/mmm", "lattice_lengths_A": [3.856, 3.856, 13.988], "face": "(001)", "cells_in_the_ending": 1, "outer_planes_before_relaxing": "K, O at 0.4 Å, Hg at 2.4 Å", "on_the_relaxed_bare_face": "each element's outermost atom lies at a depth of 0.0 Å for K, 0.4 Å for O and 2.4 Å for Hg", "note": "The lattice lengths are the unstrained crystal's, and the bare levels the strained film's.", "hse06_gap_eV": 3.29, "r2scan_rvv10_gap_without_spin_orbit_coupling_eV": 2.36, "spin_orbit_coupling_included": true, "bare_ionisation_energy_eV": 3.81, "bare_electron_affinity_eV": 0.53}, "fit": "4 cells of K₂HgO₂(001) on 3 of CaCN₂(01-12), with [1-10] along [01-1-1], in 59.2 Å² and 144 atoms; the film is strained by +0.9% and −1.4% in the plane and +0.3% along its normal", "values": {"valence_offset_eV": 0.4, "conduction_offset_eV": -1.17, "work_of_separation_J_per_m2": 0.35, "shortest_distance_across_A": 2.39, "interface_dipole_eV": -1.19, "alignment": "straddling (type I), with the lower conduction edge in K₂HgO₂ and the higher valence edge in K₂HgO₂"}, "standard_errors": {}, "definitions": {"valence_offset_eV": "The film's valence edge less the substrate's.", "conduction_offset_eV": "The film's conduction edge less the substrate's.", "work_of_separation_J_per_m2": "The energy to part the interface into two relaxed slabs, with the film still strained.", "shortest_distance_across_A": "The shortest distance between an atom of the substrate and one of the film.", "interface_dipole_eV": "How far joining raises the film's levels against the substrate's, from where a common vacuum level puts them."}, "search": ["the learned potential PET-MAD, with D3's dispersion, relaxed 32 placings, and has a work of separation of 0.38 J/m² for this one", "CaCN₂ ends, before relaxing and in one cell of its face, in N, CaC at 0.5 Å, N at 1.0 Å, N at 2.9 Å", "K₂HgO₂ ends, before relaxing and in one cell of its face, in K, O at 0.4 Å, Hg at 2.4 Å"], "other_endings": [], "bonding": "shortest distance across 2.39 Å (O–Ca, the film's atom first); contacts within 1.17 times their covalent radii and 0.7 Å of both atoms' shortest: O–Ca 1.7 per nm² at 2.39 Å, K–N 8.4 per nm² at 2.90–3.09 Å, K–C 5.1 per nm² at 2.97–3.17 Å, K–Ca 3.4 per nm² at 3.24–3.25 Å", "structure": {"cell_A": [[0.0, 5.379, 0.0], [-11.001, 0.0, 0.0], [0.0, 0.0, 53.76]], "symbols": "N Ca C N N Ca C N N Ca C N N Ca C N N Ca C N N Ca C N N Ca C N N Ca C N N Ca C N N Ca C N N Ca C N N Ca C N N Ca C N N Ca C N N Ca C N N Ca C N N Ca C N N Ca C N N Ca C N N Ca C N N Ca C N K O Hg O K K O Hg O K K O Hg O K K O Hg O K K O Hg O K K O Hg O K K O Hg O K K O Hg O K K O Hg O K K O Hg O K K O Hg O K K O Hg O K", "substrate_atoms": 84, "positions_from_the_learned_potential_A": [[-5.5, 1.68, 7.15], [-7.33, 3.15, 7.6], [-5.5, 0.52, 7.52], [-5.5, 4.72, 7.91], [-7.33, 2.97, 10.0], [-5.5, 4.52, 10.41], [-7.33, 1.83, 10.46], [-3.67, 0.7, 10.92], [-5.5, 4.2, 12.88], [-7.33, 0.38, 13.36], [-5.5, 3.07, 13.36], [-5.5, 1.94, 13.84], [-7.33, 0.07, 15.79], [-5.5, 1.63, 16.28], [-7.33, 4.32, 16.28], [-3.67, 3.19, 16.76], [-5.5, 1.32, 18.71], [-7.33, 2.88, 19.2], [-5.5, 0.19, 19.2], [-5.5, 4.44, 19.68], [-7.34, 2.61, 21.64], [-5.5, 4.16, 22.06], [-7.36, 1.46, 22.04], [-3.63, 0.3, 22.44], [-5.5, 4.07, 24.54], [-7.32, 0.22, 24.78], [-5.5, 2.87, 24.84], [-5.5, 1.7, 25.16], [-1.83, 1.68, 7.15], [-3.66, 3.15, 7.6], [-1.83, 0.52, 7.52], [-1.83, 4.72, 7.91], [-3.67, 2.97, 10.0], [-1.83, 4.52, 10.41], [-3.67, 1.83, 10.46], [-11.0, 0.7, 10.92], [-1.83, 4.2, 12.88], [-3.67, 0.38, 13.36], [-1.83, 3.07, 13.36], [-1.83, 1.94, 13.84], [-3.67, 0.07, 15.79], [-1.83, 1.63, 16.28], [-3.67, 4.32, 16.28], [-0.0, 3.19, 16.76], [-1.83, 1.32, 18.71], [-3.67, 2.88, 19.2], [-1.83, 0.19, 19.2], [-1.83, 4.44, 19.68], [-3.66, 2.62, 21.64], [-1.79, 4.12, 22.17], [-3.64, 1.46, 22.04], [-11.0, 0.31, 22.73], [-1.9, 3.97, 24.77], [-3.68, 0.23, 24.78], [-1.9, 2.79, 25.12], [-1.86, 1.62, 25.46], [-9.17, 1.68, 7.15], [-11.0, 3.15, 7.6], [-9.16, 0.52, 7.52], [-9.16, 4.72, 7.91], [-0.0, 2.97, 10.0], [-9.17, 4.52, 10.41], [-11.0, 1.83, 10.46], [-7.33, 0.7, 10.92], [-9.17, 4.2, 12.88], [0.0, 0.38, 13.36], [-9.17, 3.07, 13.36], [-9.17, 1.94, 13.84], [-11.0, 0.07, 15.79], [-9.17, 1.63, 16.28], [0.0, 4.32, 16.28], [-7.33, 3.19, 16.76], [-9.17, 1.32, 18.71], [0.0, 2.88, 19.2], [-9.17, 0.19, 19.2], [-9.17, 4.44, 19.68], [-0.0, 2.54, 21.7], [-9.21, 4.12, 22.17], [-0.0, 1.42, 22.22], [-7.37, 0.3, 22.44], [-9.1, 3.97, 24.77], [-11.0, 0.09, 25.35], [-9.1, 2.79, 25.12], [-9.14, 1.62, 25.46], [-2.76, 0.06, 46.61], [-2.75, 2.75, 46.18], [-2.76, 2.75, 44.21], [-2.77, 2.74, 42.23], [-2.76, 0.06, 41.85], [-2.76, 2.75, 39.6], [-2.76, 0.06, 39.2], [-2.76, 0.06, 37.22], [-2.76, 0.06, 35.23], [-2.76, 2.75, 34.83], [-2.76, 0.06, 32.59], [-2.75, 2.74, 32.32], [-2.74, 2.8, 30.35], [-2.7, 2.84, 28.4], [-2.76, 0.16, 27.91], [-8.26, 0.06, 46.61], [-8.26, 2.75, 46.18], [-8.26, 2.75, 44.21], [-8.27, 2.74, 42.23], [-8.26, 0.06, 41.85], [-8.26, 2.75, 39.6], [-8.26, 0.06, 39.2], [-8.27, 0.06, 37.22], [-8.26, 0.06, 35.23], [-8.26, 2.75, 34.83], [-8.26, 0.06, 32.59], [-8.29, 2.74, 32.32], [-8.28, 2.8, 30.35], [-8.29, 2.85, 28.4], [-8.24, 0.17, 27.91], [-5.51, 2.75, 46.61], [-5.51, 0.06, 46.18], [-5.51, 0.06, 44.21], [-5.52, 0.06, 42.23], [-5.51, 2.75, 41.85], [-5.51, 0.06, 39.6], [-5.51, 2.75, 39.2], [-5.52, 2.75, 37.22], [-5.51, 2.75, 35.23], [-5.51, 0.06, 34.83], [-5.51, 2.75, 32.59], [-5.52, 0.05, 32.2], [-5.51, 0.07, 30.23], [-5.5, 0.1, 28.26], [-5.5, 2.78, 27.81], [-0.01, 2.75, 46.61], [-0.0, 0.06, 46.18], [-0.01, 0.06, 44.21], [-0.02, 0.06, 42.23], [-0.01, 2.75, 41.85], [-0.01, 0.06, 39.6], [-0.01, 2.75, 39.2], [-0.01, 2.75, 37.22], [-0.01, 2.75, 35.23], [-0.01, 0.06, 34.83], [-0.01, 2.75, 32.59], [-0.01, 0.04, 31.8], [-0.01, 5.38, 29.82], [-0.0, 0.0, 27.81], [-0.0, 2.7, 27.64]], "relaxed_positions_A": [[-5.5, 1.68, 7.15], [-7.33, 3.15, 7.6], [-5.5, 0.52, 7.52], [-5.5, 4.72, 7.91], [-7.33, 2.97, 10.0], [-5.5, 4.52, 10.41], [-7.33, 1.83, 10.46], [-3.67, 0.7, 10.92], [-5.5, 4.2, 12.88], [-7.33, 0.38, 13.36], [-5.5, 3.07, 13.36], [-5.5, 1.94, 13.84], [-7.33, 0.07, 15.79], [-5.5, 1.63, 16.28], [-7.33, 4.32, 16.28], [-3.67, 3.19, 16.76], [-5.5, 1.32, 18.71], [-7.33, 2.88, 19.2], [-5.5, 0.19, 19.2], [-5.5, 4.44, 19.68], [-7.34, 2.62, 21.64], [-5.5, 4.15, 22.05], [-7.35, 1.46, 22.03], [-3.64, 0.3, 22.42], [-5.5, 4.05, 24.52], [-7.32, 0.2, 24.77], [-5.5, 2.85, 24.79], [-5.5, 1.67, 25.08], [-1.83, 1.68, 7.15], [-3.66, 3.15, 7.6], [-1.83, 0.52, 7.52], [-1.83, 4.72, 7.91], [-3.67, 2.97, 10.0], [-1.83, 4.52, 10.41], [-3.67, 1.83, 10.46], [-11.0, 0.7, 10.92], [-1.83, 4.2, 12.88], [-3.67, 0.38, 13.36], [-1.83, 3.07, 13.36], [-1.83, 1.94, 13.84], [-3.67, 0.07, 15.79], [-1.83, 1.63, 16.28], [-3.67, 4.32, 16.28], [0.0, 3.19, 16.76], [-1.83, 1.32, 18.71], [-3.67, 2.88, 19.2], [-1.83, 0.19, 19.2], [-1.83, 4.44, 19.68], [-3.66, 2.62, 21.64], [-1.79, 4.13, 22.15], [-3.65, 1.46, 22.02], [-11.0, 0.3, 22.68], [-1.9, 3.96, 24.7], [-3.68, 0.2, 24.77], [-1.89, 2.77, 25.04], [-1.86, 1.6, 25.38], [-9.17, 1.68, 7.15], [-11.0, 3.15, 7.6], [-9.16, 0.52, 7.52], [-9.16, 4.72, 7.91], [-0.0, 2.97, 10.0], [-9.17, 4.52, 10.41], [-11.0, 1.83, 10.46], [-7.33, 0.7, 10.92], [-9.17, 4.2, 12.88], [0.0, 0.38, 13.36], [-9.17, 3.07, 13.36], [-9.17, 1.94, 13.84], [-11.0, 0.07, 15.79], [-9.17, 1.63, 16.28], [0.0, 4.32, 16.28], [-7.33, 3.19, 16.76], [-9.17, 1.32, 18.71], [0.0, 2.88, 19.2], [-9.17, 0.19, 19.2], [-9.17, 4.44, 19.68], [-0.0, 2.54, 21.67], [-9.21, 4.13, 22.15], [-0.0, 1.42, 22.18], [-7.36, 0.3, 22.42], [-9.11, 3.96, 24.7], [-11.0, 0.08, 25.33], [-9.11, 2.77, 25.04], [-9.14, 1.6, 25.38], [-2.75, 0.09, 46.52], [-2.75, 2.78, 46.1], [-2.75, 2.77, 44.12], [-2.76, 2.77, 42.15], [-2.76, 0.08, 41.76], [-2.76, 2.77, 39.52], [-2.76, 0.08, 39.12], [-2.76, 0.08, 37.13], [-2.76, 0.08, 35.15], [-2.76, 2.77, 34.75], [-2.76, 0.08, 32.5], [-2.74, 2.77, 32.24], [-2.73, 2.83, 30.27], [-2.7, 2.88, 28.33], [-2.77, 0.2, 27.88], [-8.25, 0.09, 46.52], [-8.25, 2.78, 46.1], [-8.25, 2.77, 44.12], [-8.26, 2.77, 42.15], [-8.26, 0.08, 41.76], [-8.26, 2.77, 39.52], [-8.26, 0.08, 39.12], [-8.26, 0.08, 37.13], [-8.26, 0.08, 35.15], [-8.26, 2.77, 34.75], [-8.26, 0.08, 32.5], [-8.28, 2.77, 32.24], [-8.28, 2.83, 30.27], [-8.3, 2.88, 28.33], [-8.24, 0.2, 27.88], [-5.5, 2.78, 46.52], [-5.5, 0.09, 46.1], [-5.5, 0.08, 44.12], [-5.51, 0.08, 42.15], [-5.51, 2.77, 41.76], [-5.51, 0.08, 39.52], [-5.51, 2.77, 39.12], [-5.51, 2.77, 37.13], [-5.51, 2.77, 35.15], [-5.51, 0.08, 34.75], [-5.51, 2.77, 32.5], [-5.51, 0.08, 32.1], [-5.51, 0.09, 30.12], [-5.5, 0.12, 28.16], [-5.5, 2.8, 27.75], [-0.0, 2.78, 46.52], [0.0, 0.09, 46.1], [-0.0, 0.08, 44.12], [-0.01, 0.08, 42.15], [-0.01, 2.77, 41.76], [-0.01, 0.08, 39.52], [-0.01, 2.77, 39.12], [-0.01, 2.77, 37.13], [-0.01, 2.77, 35.15], [-0.01, 0.08, 34.75], [-0.01, 2.77, 32.5], [-0.01, 0.06, 31.7], [-0.01, 5.4, 29.73], [-0.0, 0.01, 27.72], [-0.0, 2.71, 27.58]], "largest_force_eV_per_A": 0.069}, "run_times": ["structure search with the learned potential PET-MAD and D3 (144 atoms): 555 s on 16 vCPUs (AMD EPYC).", "r²SCAN+rVV10 potentials and edges of a bulk crystal in our DFT code, 2 runs (4 to 5 atoms): 5 to 7 s each on 16 vCPUs (AMD EPYC).", "HSE06 band edges of a bulk crystal in our DFT code, 2 runs (4 to 5 atoms): 8 to 10 s each on 16 vCPUs (AMD EPYC, Intel Xeon).", "r²SCAN+rVV10 relaxation of a slab in our DFT code, 3 runs (60 to 144 atoms): 91 to 1,256 s each on 16 vCPUs (Intel Xeon).", "r²SCAN+rVV10 single point of a slab in our DFT code, 3 runs (60 to 144 atoms): 34 to 92 s each on 16 vCPUs (AMD EPYC)."]}